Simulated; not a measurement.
{"material": "perovskite CaTiO₃ with 5 Sn for Ti in 8 formula units, with its cations in a quasi-random order, stress-free", "wanted": "its energy against competing phases", "series": ["perovskite ATiO₃ with 5 Sn for Ti in 8 formula units, with its cations in a quasi-random order, stress-free: A changes", "perovskite CaTiO₃ with 5 M for Ti in 8 formula units, with its cations in a quasi-random order, stress-free: M changes", "perovskite CaTiO₃ with n times 1 Sn for Ti, with its cations in a quasi-random order, stress-free: the share changes"], "method": "Plane-wave PAW DFT in VASP 6.6.1 (a patched build, r10), at 0 K and without spin, in a neutral periodic cell, Ca₈Ti₃Sn₅O₂₄. It has a cutoff of 600 eV, mostly the GW potentials, a correction for Pulay stress, and 8 k-points, moved a quarter of a step off Γ. Its cations' order is the one in that cell whose pair correlations are nearest to a random alloy's. The learned potential PET-MAD searched for distortions from 34 shaken starts, and PBEsol relaxed its lowest 3 minima and went on from the lowest. As the cell repeats, its remaining Ti atoms form endless sheets of sites under 4 Å apart. Each functional relaxed the atoms and the lattice itself, and went on downhill wherever a vibration at Γ was unstable, alone or with a strain, whose stiffness was taken from the learned potential. So only distortions with this cell's period were tried. Each other phase has its own search and relaxations, in a cell and on a k-mesh of its own. HSE06's energies are for the r²SCAN+rVV10 structures, as PBEsol's on a fine k-mesh plus the hybrid's change from it on a coarse one.", "definitions": "A formula unit is that of the undoped host, CaTiO₃, with its share of any added or missing atoms. Energies have no zero-point or thermal part, and no surfaces. A cell's framework is the bonds of the cations on Ti's sites, up to 1.3 times each one's mean length. The cell counts as its phase while it keeps most of the ideal framework's bonds, gains few others, and keeps roughly its shape, so it may be tilted, distorted, or rebuilt around a dopant. Coordinations are Hoppe's effective ones. Other compounds of these elements, which weren't tried, may lie lower.", "known_errors": ["These energies have no check against measurements for such oxides.", "In four cases, finer k-meshes moved these energies by up to 1.5 meV per formula unit (6% of that difference), and HSE06's by up to 4 meV (1% of that one).", "A doped cell is one arrangement, and not an average over them. So the arrangement, and the cell's shape, can decide the sign of a change, and of a trend with the share.", "The learned potential slightly favours polar forms. Of the first 135 cells that were searched again from another seed, two ended lower, by 1 and 4 meV per formula unit. "], "a_formula_unit_could_split_into": {"perovskite CaTiO₃": 0.375, "perovskite CaSnO₃": 0.625}, "its energy over the compounds into which it could split, in meV per formula unit": {"r²SCAN+rVV10": 36.7, "PBEsol": 37.7, "LDA": 39.8, "HSE06": 39.1, "methods_agree_on_the_sign": "yes"}, "each_phase_in_r²SCAN+rVV10": {"perovskite": {"space_group": "P1", "a_b_c_A": [3.899, 3.888, 3.904], "volume_per_formula_unit_A3": 59.17, "mean_bond_A_and_coordination": {"Ca": [2.441, 6.9], "Ti": [1.958, 5.7], "Sn": [2.052, 6.0]}, "framework's_bonds": {"ideal": 48, "lost": 0, "new": 0}, "largest_shift_from_an_ideal_site_A": 0.65, "HSE06_gap_eV": 4.78}, "perovskite CaTiO₃": {"space_group": "Pnma", "a_b_c_A": [3.813, 3.813, 3.802], "volume_per_formula_unit_A3": 55.25, "mean_bond_A_and_coordination": {"Ca": [2.462, 7.7], "Ti": [1.953, 6.0]}, "framework's_bonds": {"ideal": 24, "lost": 0, "new": 0}, "largest_shift_from_an_ideal_site_A": 0.44, "HSE06_gap_eV": 3.97}, "perovskite CaSnO₃": {"space_group": "Pnma", "a_b_c_A": [3.949, 3.949, 3.936], "volume_per_formula_unit_A3": 61.37, "mean_bond_A_and_coordination": {"Ca": [2.429, 6.5], "Sn": [2.062, 6.0]}, "framework's_bonds": {"ideal": 24, "lost": 0, "new": 0}, "largest_shift_from_an_ideal_site_A": 0.62, "HSE06_gap_eV": 4.28}}, "run_times": ["a search with the learned potential PET-MAD, 3 runs (20 to 40 atoms): 67 to 156 s each on 16 vCPUs (AMD EPYC, Intel Xeon).", "PBEsol relaxation in VASP, 4 runs (40 atoms): 296 to 570 s each on 32 vCPUs (AMD EPYC, Intel Xeon).", "PBEsol forces on displaced atoms in VASP, 13 runs (40 atoms): 1,703 to 2,912 s each on 32 vCPUs (AMD EPYC, Intel Xeon).", "r²SCAN+rVV10 relaxation in VASP (40 atoms): 805 s on 32 vCPUs (AMD EPYC).", "PBEsol permittivity and Born charges by perturbation theory in VASP, 2 runs (40 atoms): 1,896 to 2,202 s each on 32 vCPUs (AMD EPYC).", "r²SCAN+rVV10 forces on displaced atoms in VASP, 10 runs (40 atoms): 1,005 to 1,818 s each on 32 vCPUs (AMD EPYC, Intel Xeon).", "r²SCAN+rVV10 relaxation under constant forces in VASP, 5 runs (40 atoms): 1,270 to 2,141 s each on 32 vCPUs (AMD EPYC, Intel Xeon).", "r²SCAN+rVV10 levels on a fine mesh in VASP (40 atoms): 945 s on 32 vCPUs (AMD EPYC).", "PBEsol relaxation under constant forces in VASP, 2 runs (40 atoms): 425 s each on 32 vCPUs (AMD EPYC, Intel Xeon).", "PBEsol levels on a fine mesh in VASP, 2 runs (40 atoms): 601 to 690 s each on 32 vCPUs (AMD EPYC, Intel Xeon).", "LDA relaxation in VASP (40 atoms): 246 s on 32 vCPUs (Intel Xeon).", "LDA forces on displaced atoms in VASP, 5 runs (40 atoms): 371 to 2,108 s each on 32 vCPUs (AMD EPYC, Intel Xeon).", "LDA permittivity and Born charges by perturbation theory in VASP (40 atoms): 3,725 s on 32 vCPUs (AMD EPYC).", "LDA relaxation under constant forces in VASP, 2 runs (40 atoms): 395 to 900 s each on 32 vCPUs (AMD EPYC, Intel Xeon).", "LDA levels on a fine mesh in VASP (40 atoms): 443 s on 32 vCPUs (Intel Xeon).", "HSE06 single point in VASP, 3 runs (20 to 40 atoms): 344 to 881 s each on 32 vCPUs (AMD EPYC, Intel Xeon).", "dielectric-dependent hybrid single point in VASP (40 atoms): 1,216 s on 32 vCPUs (AMD EPYC).", "PBEsol relaxation in VASP, 4 runs (20 atoms): 103 to 178 s each on 16 vCPUs (AMD EPYC, Intel Xeon).", "PBEsol forces on displaced atoms in VASP, 4 runs (20 atoms): 582 to 704 s each on 16 vCPUs (AMD EPYC, Intel Xeon).", "r²SCAN+rVV10 relaxation in VASP, 2 runs (20 atoms): 630 to 691 s each on 16 vCPUs (AMD EPYC).", "PBEsol permittivity and Born charges by perturbation theory in VASP, 2 runs (20 atoms): 832 to 872 s each on 16 vCPUs (AMD EPYC).", "r²SCAN+rVV10 forces on displaced atoms in VASP, 5 runs (20 atoms): 498 to 1,066 s each on 16 vCPUs (AMD EPYC, Intel Xeon).", "LDA relaxation in VASP, 2 runs (20 atoms): 141 to 183 s each on 16 vCPUs (AMD EPYC, Intel Xeon).", "LDA forces on displaced atoms in VASP, 3 runs (20 atoms): 151 to 623 s each on 16 vCPUs (AMD EPYC).", "PBEsol levels on a fine mesh in VASP, 2 runs (20 atoms): 107 to 136 s each on 16 vCPUs (Intel Xeon)."]}